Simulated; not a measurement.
{"series": "Adsorption of pyridine on metals with adsorbed O, beyond DFT", "what_changes": "the metal, with its usual cover of O", "about": "These values are gathered from the members' own records, and the series may have further members that aren't given here. A pair of members is compared in the methods that have both. The methods disagree on it if two put it in opposite orders, each by more than any stated margin, and it's otherwise too close to tell if one is within that margin. Signs are counted likewise. A percentage is null where the mean size is within the margin. Agreement between methods doesn't show that they're right.", "quantities": [{"quantity": "adsorption energy, in eV", "methods_and_checks": ["Plane-wave PAW DFT, with one adsorbate in a periodic slab's cell. A learned potential proposed the poses, r²SCAN+rVV10 relaxed the best, and the other functionals took its lowest structure, which they relaxed again on metals and left as it was elsewhere, so another form may be lower in them. Each value is for the lowest structure found in which the adsorbate stays whole, counted from the clean slab and the free adsorbate, and is negative for binding. A member that reacted in every start, or in effect in its lowest structure, is missing. Reactions weren't searched for and no barrier was calculated, so a member with no remark on a lower product may be only metastable too. Members can also differ in their cell, as each one's coverage shows, and unlike surfaces in their slab's thickness and in how fully they're ended. The methods beyond DFT are single points on r²SCAN+rVV10's structures. The RPA takes the whole slab and PBEsol's orbitals, and rSE adds renormalised single excitations. A CCSD(T)-corrected value is RPA+rSE's on the slab, or failing that r²SCAN+rVV10's, plus CCSD(T)'s difference from it on a capped cluster."], "members": [{"member": "Mo(110), with half a layer of O in threefold hollows (2×1)", "note": "0.9 per nm²; N bonded to the surface's Mo at 2.34 Å; in r²SCAN+rVV10 its class is unchecked against measurements; in RPA its class is unchecked against measurements", "RPA": -1.04, "r²SCAN+rVV10": -1.3, "rev-vdW-DF2": -1.15, "vdW-DF2": -0.83}, {"member": "Ru(0001), with a quarter layer of O in hcp hollows (2×2)", "note": "1.0 per nm²; N bonded to the surface's Ru at 2.21 Å; in r²SCAN+rVV10 its class is unchecked against measurements; in RPA its class is unchecked against measurements", "RPA": -1.35, "r²SCAN+rVV10": -1.59, "rev-vdW-DF2": -1.42, "vdW-DF2": -1.12}], "agreement": {"margin": 0.05, "all methods": {"on_each_member's_sign": {"agree": 2, "disagree": 0}, "on_each_pair's_order": {"agree": 1, "disagree": 0}}, "r²SCAN+rVV10 against RPA": {"on_each_member's_sign": {"agree": 2, "disagree": 0}, "on_each_pair's_order": {"agree": 1, "disagree": 0}, "mean_difference": -0.25, "mean_absolute_difference_as_percent_of_the_mean_size": 20.9, "mean_absolute_difference_in_changes_between_members_as_percent_of_their_mean_size": 6.5}, "rev-vdW-DF2 against RPA": {"on_each_member's_sign": {"agree": 2, "disagree": 0}, "on_each_pair's_order": {"agree": 1, "disagree": 0}, "mean_difference": -0.09, "mean_absolute_difference_as_percent_of_the_mean_size": 7.5, "mean_absolute_difference_in_changes_between_members_as_percent_of_their_mean_size": 12.9}, "vdW-DF2 against RPA": {"on_each_member's_sign": {"agree": 2, "disagree": 0}, "on_each_pair's_order": {"agree": 1, "disagree": 0}, "mean_difference": 0.22, "mean_absolute_difference_as_percent_of_the_mean_size": 18.4, "mean_absolute_difference_in_changes_between_members_as_percent_of_their_mean_size": 6.5}}}]}